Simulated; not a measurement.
{"film": "amorphous In–Ga–Zn oxide (In:Ga:Zn = 10:1:1)", "defect": "an oxygen vacancy", "series": "Oxygen vacancies in amorphous In–Ga–Zn oxide (In:Ga:Zn = 10:1:1), from site to site", "method": "Plane-wave PAW DFT in our DFT code, at the one k-point (¼, ¼, ¼) and at the film's own fixed lattice. r²SCAN found the structures, with the middle of a smooth cutoff at 330 eV in the searches and then at 540 eV. HSE06, DD-PBE0 and HISS are single points at those structures, at 510 eV. DD-PBE0 has 1/ε∞ = 0.25 of exact exchange, by the film's calculated ε∞, and HISS is a double range-separated hybrid. An even number of electrons was relaxed without spin, and then tested for a lower magnetic state in r²SCAN, but in the hybrids only at saddles with a narrow gap. \"HSE06, relaxed\" is no single point, but has each structure converged again in HSE06. At each charge DFT relaxed starting structures about the site, and for a full shell that stayed there a learned potential proposed more. The lowest form at the site was taken, which needn't be the lowest in the cell. Where hops were searched, it then settled, step by step, into any lower minimum that it reaches with its electrons kept, either over less than 0.2 eV or, if that minimum is no hop away, by a way no higher than its lowest hop. Values are for the settled form unless they say otherwise. A vacancy lies at that O site of the perfect film which is left over when all O are matched to those by the least movement, so it can move while trapped electrons stay on some of the same metals. An ionised one often settles at another site, and its main level then includes that move. Annealing, which wasn't done, would let an ionised one find lower sites and the glass close up further about it, and so raise its levels. A hop moves an O or H by over 1.5 Å to another site, or changes what an H is bonded to. It keeps any trapped electrons at every minimum and saddle on its way, and in r²SCAN has a barrier back of at least 0.15 eV. Its barrier is r²SCAN's highest saddle over the start, with no zero-point energy or correction for images. Where it has several, those within 0.1 eV of that one were tested too, and some lower ones, as where its prefactor is large. Its rate adds the waiting time over any of them that lengthens the wait by a quarter or more in some method. An untested one may still be the slowest. A rate is along that one way, and counts no time in any minimum but the start. A hop's end may fall further. A single hop may be undone, so these aren't the activation energies of diffusion. Climbing-image nudged elastic bands (NEBs) ran towards the likeliest neighbouring minima. A saddle was sought at each hump, and any that converged was relaxed down both sides, until saddles, or NEBs with no hump, joined the two ends, or a few rounds had run. The lowest hops found are given, with each sort of end in turn. Rates are from harmonic transition-state theory with quantum modes and no thermal expansion, times Skodje and Truhlar's tunnelling factor for a parabolic barrier. A prefactor is one saddle's rate divided by exp(−barrier/kT), so it includes the zero-point energy, which the barrier leaves out. Every method's rate has r²SCAN's prefactor, in which any other mode within 15 cm⁻¹ of zero counts as 15. The modes are the whole cell's, at the lower cutoff. Structures and charges are r²SCAN's. In, Ga and Zn count as bonded to O within 2.65, 2.35 and 2.5 Å, and to H within 2.45, 2.2 and 2.25. A bond to O is broken or made if it passes that by 0.15 Å on both sides. Coordinates are in Å from the O, the vacant site, the H or the middle of two H.", "film's_making": "The film is modelled by 7 cubic, periodic and stoichiometric cells of 177 atoms, with no surface and no hydrogen of their own. A learned potential cooled each from a melt, at 30 K/ps from 1,900 to 700 K, at no pressure. Most compositions were cooled more slowly, but those like this one then tend to crystallise. 1 more of this film's cells was dropped for beginning to crystallise. r²SCAN relaxed the cells to zero pressure, though a cube keeps a shear stress of about 1 GPa, and aged them: it put a vacancy (neutral, and +2) or a proton at each O, or a hydride beside each metal atom, relaxed, undid that and relaxed again, and kept any form that was over 0.04 eV lower with no O–O or metal–metal bond. A wider search can still find lower ones. A sputtered or ALD film isn't made so, and its structure may differ.", "known_errors": "At 34 sites r²SCAN's search was repeated with twice the effort and another seed. Of their 50 lowest barriers, 37 stayed within 0.05 eV. The rest moved by a median of 24%, and three several-fold, mostly as the defect began in another form. At the full cutoff and with opposite finite differences, 12 hops' r²SCAN prefactors moved by 0.08 of a decade (root mean square; 20%), but the harmonic approximation itself wasn't tested. Converged again in cells eight times as large, in r²SCAN at the lower cutoff, 61 barriers moved by 0.10 eV (root mean square; 12% of their mean), and most where the defect rearranges the film widely. Nine more had saddles whose filled level lay over r²SCAN's conduction edge or within 0.3 eV of it, and at least four of those ionised. Even with their electrons kept at the defect, the nine fell by 25% on average (17% in HSE06 at those structures), and two by over 75%. At the same structures, 31 r²SCAN barriers differed in VASP by 0.05 eV (root mean square; 6%). Against the RPA at the same structures, 36 barriers of defects with H were on average 12% lower in r²SCAN, and 7 to 8% in HSE06 and DD-PBE0, while HISS's scattered by 12%. For 24 of bare vacancies, the root mean square difference was 5% in HSE06 and DD-PBE0, 10% in r²SCAN and 14% in HISS. ", "lab_check": "We found no measured barrier or rate that is known to be this defect's, so these values are unchecked. Models of films' anneals and transistors' drift that were built on like calculations have missed their tests against measurements.", "cell": {"atoms": "In60 Ga6 Zn6 O105", "side_Å": 13.34, "film's_density_g/cm³": 6.57}, "site": "cell 1, site 161 (In3), an O that was chosen at random, apart from its cell's others", "charges": [{"charge": "+2", "start": {"vacant_O_site_in_the_perfect_film,_which_isn't_the_chosen_one": {"its_metals_(and_how_many_O_each_has)": "In at 2.13 Å (5 O), In at 2.21 Å (5 O), In at 2.25 Å (5 O), In at 2.25 Å (6 O)", "Bader_charge_e": -1.28, "electron's_potential_energy_over_the_mean_at_O_eV": -0.1}}, "search": "20 relaxations at neighbouring places, 46 NEBs and 59 saddles", "hops": [{"hop": "the vacancy moves", "saddles_on_the_way": 1, "film's_change": {"furthest_move": "O by 1.92 Å", "move_over_0.5_Å": "1 O", "bonds_broken": "1 In–O", "bonds_made": "3 In–O"}, "saddle": {"its_unstable_mode_moves_most": "O", "moving_O's_metals": "In at 2.02 Å (5 O), In at 2.07 Å (5 O)", "atoms_within_3.5_Å_of_the_moving_O_xyz": "O 0.00 0.00 0.00; In -0.15 2.01 -0.05; In 1.28 -1.58 -0.39; O -0.47 -2.50 -1.28; In -1.63 -0.90 -2.30; O 0.75 -2.49 1.53; O 2.75 -0.40 -1.24; O -1.98 -1.70 1.67; In -0.45 -1.21 2.97; O -3.05 -0.02 -1.11; O 1.55 2.61 -1.27; O -2.01 2.60 0.70; O 1.01 2.74 1.71", "imaginary_wavenumber_cm⁻¹": 133}, "end": {"metals_about_the_emptied_site": "In4"}, "end_over_the_start_eV": {"r²SCAN": -0.48, "HSE06": -0.46, "DD-PBE0": -0.47, "HISS": -0.45, "HSE06, relaxed": -0.47}, "barrier_eV": {"r²SCAN": 0.23, "HSE06": 0.24, "DD-PBE0": 0.24, "HISS": 0.25, "HSE06, relaxed": 0.23}, "barrier's_range_across_methods": {"eV": 0.02, "percent_of_their_mean": 10}, "zero-point_change_eV": -0.01, "rates": {"100 °C": {"prefactor_THz": 3.2, "log10_of_the_rate_per_second": {"r²SCAN": 9.4, "HSE06": 9.3, "DD-PBE0": 9.3, "HISS": 9.1, "HSE06, relaxed": 9.3}, "range_in_decades": 0.3}, "250 °C": {"prefactor_THz": 3.2, "log10_of_the_rate_per_second": {"r²SCAN": 10.3, "HSE06": 10.2, "DD-PBE0": 10.2, "HISS": 10.1, "HSE06, relaxed": 10.2}, "range_in_decades": 0.2}, "400 °C": {"prefactor_THz": 3.2, "log10_of_the_rate_per_second": {"r²SCAN": 10.8, "HSE06": 10.7, "DD-PBE0": 10.7, "HISS": 10.6, "HSE06, relaxed": 10.7}, "range_in_decades": 0.2}}}, {"hop": "the vacancy moves", "saddles_on_the_way": 5, "at_the_highest": "a rearrangement on the way", "film's_change": {"furthest_move": "O by 2.18 Å", "move_over_0.5_Å": "3 O and 2 In", "bonds_broken": "7 In–O and 1 Ga–O", "bonds_made": "5 In–O"}, "saddle": {"its_unstable_mode_moves_most": "O", "moving_O's_metals": "In at 2.16 Å (6 O), In at 2.21 Å (6 O), In at 2.32 Å (6 O), In at 2.54 Å (6 O)", "atoms_within_3.5_Å_of_the_moving_O_xyz": "O 0.00 0.00 0.00; In -1.67 -1.23 -0.62; In -0.79 1.29 1.61; In 2.09 0.91 -0.44; In -0.75 1.18 -2.12; In 0.64 -1.55 2.06; O 1.23 2.08 1.26; O -0.51 -0.97 -2.53; O -2.82 0.13 0.71; O 0.87 2.43 -1.44; O -0.94 -0.43 2.77; O 2.40 -1.89 1.03; O 2.61 -0.66 -1.80; O -1.40 3.08 0.81; O -2.79 0.18 -2.10", "imaginary_wavenumber_cm⁻¹": 107}, "end": {"metals_about_the_emptied_site": "In3"}, "end_over_the_start_eV": {"r²SCAN": 0.36, "HSE06": 0.33, "DD-PBE0": 0.33, "HISS": 0.32, "HSE06, relaxed": 0.3}, "barrier_eV": {"r²SCAN": 0.54, "HSE06": 0.55, "DD-PBE0": 0.55, "HISS": 0.58, "HSE06, relaxed": 0.54}, "barrier's_range_across_methods": {"eV": 0.04, "percent_of_their_mean": 7}, "zero-point_change_eV": -0.02, "other_saddles_that_slow_it": [{"over_r²SCAN's_highest_eV": {"r²SCAN": -0.01, "HSE06": 0.0, "DD-PBE0": 0.0, "HISS": 0.03}, "imaginary_wavenumber_cm⁻¹": 64, "zero-point_change_eV": -0.03, "prefactor_THz": {"100 °C": 56.0, "250 °C": 54.0, "400 °C": 53.0}}, {"over_r²SCAN's_highest_eV": {"r²SCAN": -0.03, "HSE06": -0.09, "DD-PBE0": -0.08, "HISS": -0.15}, "imaginary_wavenumber_cm⁻¹": 38, "zero-point_change_eV": -0.01, "prefactor_THz": {"100 °C": 49.0, "250 °C": 52.0, "400 °C": 53.0}}, {"over_r²SCAN's_highest_eV": {"r²SCAN": -0.04, "HSE06": -0.1, "DD-PBE0": -0.09, "HISS": -0.14}, "imaginary_wavenumber_cm⁻¹": 56, "zero-point_change_eV": 0.0, "prefactor_THz": {"100 °C": 4.2, "250 °C": 4.4, "400 °C": 4.4}}], "rates": {"100 °C": {"prefactor_THz": 72.0, "log10_of_the_rate_per_second": {"r²SCAN": 5.7, "HSE06": 5.9, "DD-PBE0": 5.9, "HISS": 5.4, "HSE06, relaxed": 6.1}, "range_in_decades": 0.7}, "250 °C": {"prefactor_THz": 72.0, "log10_of_the_rate_per_second": {"r²SCAN": 7.7, "HSE06": 7.9, "DD-PBE0": 7.9, "HISS": 7.7, "HSE06, relaxed": 8.0}, "range_in_decades": 0.4}, "400 °C": {"prefactor_THz": 72.0, "log10_of_the_rate_per_second": {"r²SCAN": 8.8, "HSE06": 9.0, "DD-PBE0": 9.0, "HISS": 8.9, "HSE06, relaxed": 9.1}, "range_in_decades": 0.3}}, "notes": ["Its rates count the other saddles given too, while the barrier and the prefactor beside them are those of r²SCAN's highest alone. A height over it is from single points at both saddles, as the search left them, with spin tested only at a narrow gap. Relaxed HSE06 takes HSE06's."]}, {"hop": "the vacancy moves", "saddles_on_the_way": 1, "film's_change": {"furthest_move": "O by 1.52 Å", "move_over_0.5_Å": "3 O and 1 In", "bonds_broken": "7 In–O", "bonds_made": "7 In–O and 1 Ga–O"}, "saddle": {"its_unstable_mode_moves_most": "O", "moving_O's_metals": "In at 2.09 Å (4 O), In at 2.09 Å (5 O)", "atoms_within_3.5_Å_of_the_moving_O_xyz": "O 0.00 0.00 0.00; In 0.02 0.03 -2.09; In -1.60 0.16 1.33; In 0.49 -2.29 1.59; In 0.84 2.48 1.23; O -0.41 -0.82 2.80; O 2.45 1.13 1.38; O -3.08 -0.42 -0.18; O -1.56 -2.61 0.90; In -2.19 -2.18 -0.99; O -1.37 1.53 -2.53; O -1.76 2.21 1.74; O -1.58 -1.23 -2.75; O 2.17 -2.60 0.36; O 1.64 1.01 -2.91", "imaginary_wavenumber_cm⁻¹": 120}, "end": {"metals_about_the_emptied_site": "In4"}, "end_over_the_start_eV": {"r²SCAN": 0.2, "HSE06": 0.19, "DD-PBE0": 0.19, "HISS": 0.18, "HSE06, relaxed": 0.12}, "barrier_eV": {"r²SCAN": 0.56, "HSE06": 0.62, "DD-PBE0": 0.62, "HISS": 0.71, "HSE06, relaxed": 0.57}, "barrier's_range_across_methods": {"eV": 0.14, "percent_of_their_mean": 23}, "zero-point_change_eV": -0.03, "rates": {"100 °C": {"prefactor_THz": 37.0, "log10_of_the_rate_per_second": {"r²SCAN": 5.9, "HSE06": 5.3, "DD-PBE0": 5.2, "HISS": 4.0, "HSE06, relaxed": 5.8}, "range_in_decades": 1.9}, "250 °C": {"prefactor_THz": 34.0, "log10_of_the_rate_per_second": {"r²SCAN": 8.1, "HSE06": 7.6, "DD-PBE0": 7.6, "HISS": 6.7, "HSE06, relaxed": 8.0}, "range_in_decades": 1.4}, "400 °C": {"prefactor_THz": 32.0, "log10_of_the_rate_per_second": {"r²SCAN": 9.3, "HSE06": 8.9, "DD-PBE0": 8.9, "HISS": 8.2, "HSE06, relaxed": 9.2}, "range_in_decades": 1.1}}}]}, {"charge": "0", "start": {"vacant_O_site_in_the_perfect_film": {"its_metals_(and_how_many_O_each_has)": "In at 2.06 Å (5 O), In at 2.10 Å (6 O), In at 2.11 Å (5 O)", "Bader_charge_e": -1.29, "electron's_potential_energy_over_the_mean_at_O_eV": 0.23}, "trapped_electrons": {"of_the_highest_filled_level": "In with 4 O has 22% (and gains 0.69 e), In with 5 O has 8% (and gains 0.25 e), In with 4 O has 7% (and gains 0.22 e)", "closest_of_those_metals": "In–In at 2.99 Å, against 3.33 in the perfect film"}}, "search": "14 relaxations at neighbouring places, 9 NEBs and 12 saddles", "ionising": "It can give electrons to the conduction band. In r²SCAN the lowest such way found has its top 0.34 eV over the start. That is only an upper bound, and has no rate, since the band lies well over its true edge at this k-point.", "hops": "None with a converged saddle and its electrons trapped all the way was found within about 3.5 eV, which doesn't show that there is none."}], "note_on_the_runs": "A run of rough relaxations has up to four, with the time of all and the steps of the longest.", "run_times": ["rough r²SCAN relaxations of a search, in our DFT code, 11 runs (176 atoms): 68 to 561 s each on 8 vCPUs (AMD EPYC).", "rough r²SCAN bands, with their saddles and descents, in our DFT code, 55 runs (176 atoms): 179 to 1,968 s each on 8 vCPUs (AMD EPYC, Intel Xeon).", "r²SCAN saddle search and single point, in our DFT code, 4 runs (176 atoms): 243 to 355 s each on 8 vCPUs (AMD EPYC).", "single points in HSE06, DD-PBE0, HISS, with the search for lower states, in our DFT code, 6 runs (176 atoms): 39 to 41 s each on one H200.", "HSE06 saddle search and single point, in our DFT code, 3 runs (176 atoms): 29 to 32 s each on one H200.", "r²SCAN relaxation and single point, in our DFT code, 3 runs (176 atoms): 227 to 265 s each on 8 vCPUs (AMD EPYC).", "HSE06 relaxation and single point, in our DFT code, 3 runs (176 atoms): 20 to 23 s each on one H200.", "the whole cell's rough r²SCAN force constants, by finite differences, in our DFT code, 4 runs (176 atoms): 197 to 248 s each on one H200.", "the whole cell's rough r²SCAN force constants, by finite differences, in our DFT code, 3 runs (176 atoms): 256 to 275 s each on one H100.", "single points in r²SCAN, HSE06, DD-PBE0, HISS, with the search for lower states, in our DFT code, 4 runs (176 atoms): 45 to 61 s each on one H100."]}